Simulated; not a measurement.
{"reaction": "Pt(CH3)2 + HBr → PtH(CH3)2Br", "what": "Oxidative addition in the gas: the metal inserts into the Br–H bond of HBr.", "about": "One reaction of two uncharged molecules in the gas. The first is a precursor for atomic layer or chemical vapour deposition, a fragment of one or the product of its earlier exchanges, and the other a co-reactant, etchant, by-product or radical that it may meet. Such reactions run where doses overlap, and are only analogues of those on a surface. The reaction was listed by rule, so the same pair may react faster in another way, and its molecules may never have been made. Each is taken as a monomer, though some, such as BH3 and many of Al's, dimerise. Formulas show which atoms are joined, and no multiple bonds.", "method": {"program": "PySCF 2.15.1, in Gaussian basis sets with density fitting. Elements beyond Kr have scalar-relativistic core potentials, and lighter ones no relativity.", "search": "The learned potential OrbMol-v2 searched each molecule's shapes, conformers and spins. It sought the path from random guesses with the bonds half made, and by drawing the free molecules together, and followed each saddle down on both sides. Isomers of one complex are taken to interconvert freely.", "structures": "The lowest few forms of each molecule and the lowest path's saddles were relaxed in ωB97X-D3(BJ), in def2-TZVP with def2-SVP on C and H. So were that path's intermediates, and the reactants' complex and the deepest one where the potential binds them by over 34 kJ/mol, in one whole spin. That functional also gave the harmonic vibrations (by finite differences), the dipoles, the Mayer bond orders and the Hirshfeld charges, whose free atoms are spherical, spin-restricted Hartree–Fock ones.", "energies": "Single points on those structures in def2-TZVPD, with no counterpoise correction. ωB97M-V is the main method, and each molecule has the spin that is lowest in it. Open shells are unrestricted, and so is a singlet saddle, pair's complex or molecule with a partly filled d shell, where ωB97X-D3(BJ) finds that lower. Those states were tested for stability only in that functional, from which the others start. The d⁰ molecules of Cr, Ru and Os were tested too, unless a doubt says otherwise, but are taken as open shells only where all four functionals prefer that by 8 kJ/mol or more, since exact exchange favours it. Other singlet molecules are restricted and untested. r²SCAN has no exact exchange, and usually puts barriers too low. Spin–orbit coupling is left out, but for the levels of free O, OH and halogen atoms, which are from separate first-order PBE0 runs in our DFT code.", "CCSD(T)": "On restricted Hartree–Fock orbitals with a frozen core, in def2-TZVPP, plus MP2's change on going to def2-QZVPP. It isn't extrapolated to a complete basis. Transition metals' outer s and p shells, and the d shells of Ga to Br and In to I, are correlated in these valence bases with no counterpoise correction, which overbinds their saddles and complexes (by up to 26 kJ/mol, or 39%, in a few tests in MP2).", "thermal_terms": "Ideal gases at 1 bar, of rigid rotors with unscaled harmonic vibrations, each in one conformer. The entropy of modes under about 100 cm⁻¹ is damped by Grimme's formula. All the methods share these terms.", "rates": "Transition-state theory from the free reactants over each saddle, with Eckart's tunnelling. That is in series with their meeting, as hard spheres 5 Å across, and with the products' parting, by detailed balance with such a meeting (or for a single product, with its falling apart at kT/h). They're forward rates, in the limit of high pressure, with any complex in a steady state. An error of 10 kJ/mol changes one eightfold at 300 °C. The shared entropies' error can be tenfold too, and isn't in the spread."}, "known_errors": ["Against measurements on small molecules, ωB97M-V missed three of our five marks. Its reaction enthalpies are off by 7 kJ/mol on average (8%) in 27 cases with no transition metal, which passed, and by 20 (24%) in 14 with one, which missed. Its 16 rates of abstraction are off threefold on average, which passed. Its 12 other rates are off twentyfold, and their changes between like cases by 106%, which missed. The worst are its only two of transition metals: Ti(NMe2)4 with NH3 is ten million times too slow, for no known reason, and Fe(CO)4 with H2, which changes spin, 20,000 times too fast. Its 20 activation energies are off by 7 kJ/mol (42%), which missed. In that order CCSD(T), which lacks that Ti case, is off by 6%, 16%, elevenfold, eightfold and 21%. Four more cases have no calculated rate. Nearly all the rates are of silanes and germanes, and none is of Mo, W, Ru, Rh or Ir, nor of an exchange between centres, a silylation, an addition to an oxo or a transfer of O.", "In 47 random cases with a rate, most of them small, a separate search from other random starts gave one over ten times higher in 1 (2%), by 300,000 times, and over ten times lower in 2.", "DFT refines only the potential's lowest saddle for a stage, unless that fails. "], "molecules": {"Pt(CH3)2": {"spin": "singlet", "charges_e": ["Pt +0.17"], "dipole_D": 0.38, "symmetry_number": 2}, "HBr": {"spin": "singlet", "reacting_bonds": ["Br–H 1.42 Å, order 0.99"], "charges_e": ["Br -0.10"], "dipole_D": 0.95, "symmetry_number": 1}, "PtH(CH3)2Br": {"spin": "singlet", "reacting_bonds": ["Pt–Br 2.43 Å, order 0.79", "Pt–H 1.52 Å, order 0.83"], "charges_e": ["Pt +0.40"], "dipole_D": 4.29, "symmetry_number": 1}}, "the_parted_bond_in_the_product": "Br–H 3.75 Å, order 0.06", "reaction_enthalpy_at_298_K_kJ_mol": {"ωB97M-V": -113.0, "PBE0-D3(BJ)": -117.3, "r²SCAN-D4": -128.3, "CCSD(T)": -121.7, "range": "15.3 kJ/mol, 13% of their mean size", "signs": "agree"}, "of_which_zero_point_kJ_mol": 13.5, "reaction_entropy_at_298_K_J_mol_K": -133.4, "ωB97M-V_reaction_free_energy_at_1_bar_kJ_mol": {"100 °C": -62.7, "200 °C": -48.7, "300 °C": -34.7, "400 °C": -20.7}, "paths": [{"whole_spin": "singlet", "tries": 64, "path": "The lowest found. A lower one may exist.", "stages": [{"no_barrier": "On the potential the free reactants can fall together into the product with no barrier. ωB97X-D3(BJ) single points at 19 places on that approach, from +2 to -143 kJ/mol over those molecules in their lowest spins, show none over 4 kJ/mol, though one between two of them wouldn't show, and that functional and basis tend to bind more than ωB97M-V does."}], "lowest_complexes_found": [{"what": "the reactants' complex", "enthalpy_over_the_free_reactants_at_298_K_kJ_mol": {"ωB97M-V": -40.4, "PBE0-D3(BJ)": -41.0, "r²SCAN-D4": -39.4, "range": "1.6 kJ/mol, 4% of their mean size", "signs": "agree"}, "entropy_at_298_K_J_mol_K": -118.8, "parting": ["Br–H 1.43 Å, order 0.95"], "forming": ["Pt–Br 2.58 Å, order 0.36", "Pt–H 3.18 Å, order 0.00"], "charge_on_the_first_reactants_atoms_e": -0.17}]}], "rates": {"no_saddle": "The methods enter only by the reaction's free energy, so their agreement says nothing of the rate's error.", "°C": [100, 200, 300, 400], "log10_rate_constant_cm3_per_molecule_and_s": {"hard spheres": [-9.5, -9.5, -9.5, -9.4]}, "ωB97M-V_log10_chance_per_collision": [0.0, 0.0, 0.0, 0.0], "ωB97M-V_limited_at_300_°C_by": "the reactants' meeting, so this is only a ceiling, and the need to line up can make the real rate far lower"}, "doubts": ["A single product has to lose its energy in collisions, so at a reactor's low pressure the rate can be far lower, or the product may fall apart in another way.", "Some of these results are doubtful; see the notes after them."], "notes_on_the_results": {"doubts": ["PtH(CH3)2Br didn't converge in PW6B95-D3(BJ).", "A complex didn't converge in PW6B95-D3(BJ).", "The product's values are for its lowest isomer, whose new ligands are 143° apart. The path may end in a higher isomer that has them side by side, and no way between the two was sought."]}, "run_times": ["search over shapes, conformers and spins, with the learned potential OrbMol-v2, 3 runs (2 to 11 atoms): 14 to 37 s each on 4 vCPUs (AMD EPYC, Intel Xeon).", "ωB97X-D3(BJ) relaxations and vibrations, and single points in four functionals, in PySCF, 2 runs (9 to 11 atoms): 113 to 950 s each on 8 vCPUs (AMD EPYC).", "ωB97X-D3(BJ) relaxations and vibrations, and single points in four functionals, in PySCF (2 atoms): 10 s on 4 vCPUs (AMD EPYC).", "search for a reaction's path, with the learned potential OrbMol-v2 (11 atoms): 178 s on 16 vCPUs (AMD EPYC).", "ωB97X-D3(BJ) single points along a path, in PySCF (11 atoms): 244 s on 8 vCPUs (AMD EPYC).", "ωB97X-D3(BJ) relaxation of a complex, its vibrations, and single points in four functionals, in PySCF (11 atoms): 819 s on 8 vCPUs (AMD EPYC).", "CCSD(T) in a triple-zeta basis, and MP2 in that and a quadruple-zeta one, in PySCF (9 atoms): 255 s on 8 vCPUs (Intel Xeon).", "CCSD(T) in a triple-zeta basis, and MP2 in that and a quadruple-zeta one, in PySCF (2 atoms): 6 s on 4 vCPUs (AMD EPYC).", "CCSD(T) in a triple-zeta basis, and MP2 in that and a quadruple-zeta one, in PySCF (11 atoms): 804 s on 16 vCPUs (AMD EPYC)."]}